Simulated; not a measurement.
{"series": "Reactions of CH3CH2OH, by its C–H, at models of a dielectric's sites", "what_changes": "the site", "about": "These values are gathered from the members' own records, and the series may have further members that aren't given here. A pair of members is compared in the methods that have both. The methods disagree on it if two put it in opposite orders, each by more than any stated margin, and it's otherwise too close to tell if one is within that margin. Signs are counted likewise. A percentage is null where the mean size is within the margin. Agreement between methods doesn't show that they're right.", "quantities": [{"quantity": "the reaction's enthalpy at 298 K, in kJ/mol", "methods_and_checks": ["Single points in def2-TZVPD in PySCF, on ωB97X-D3(BJ) structures (or in a few cases ωB97X-V's) that the learned potential OrbMol-v2 proposed, with harmonic thermal terms. Each is one reaction of free molecules in the gas, which was listed by rule, and the pair may react faster in another way. Against measurements on small molecules, ωB97M-V missed three of our five marks. Its reaction enthalpies are off by 7 kJ/mol on average (8%) in 27 cases with no transition metal, which passed, and by 20 (24%) in 14 with one, which missed. Its 16 rates of abstraction are off threefold on average, which passed. Its 12 other rates are off twentyfold, and their changes between like cases by 106%, which missed. The worst are its only two of transition metals: Ti(NMe2)4 with NH3 is ten million times too slow, for no known reason, and Fe(CO)4 with H2, which changes spin, 20,000 times too fast. Its 20 activation energies are off by 7 kJ/mol (42%), which missed. In that order CCSD(T), which lacks that Ti case, is off by 6%, 16%, elevenfold, eightfold and 21%. Four more cases have no calculated rate. Nearly all the rates are of silanes and germanes, and none is of Mo, W, Ru, Rh or Ir, nor of an exchange between centres, a silylation, an addition to an oxo or a transfer of O. The second reactant is a small molecule that stands for one site of a surface, and its other groups only cap the bonds that would go on into the solid. It's free in the gas, so it lacks the solid's stiffness, crowding and neighbouring sites, and a cap that bends round and binds can set a value or a trend. Each molecule is taken as a monomer, though some dimerise, as many of Al's do. No site's model was checked against a measurement on a surface. So a small difference between two sites may be chance."], "members": [{"member": "a non-bridging oxygen, which is an Si–O radical (silica, as Si(O)(OSiH3)3): CH3CH2OH + Si(O)(OSiH3)3 → CH2CH2OH + Si(OH)(OSiH3)3", "note": "Its own record has doubts.", "ωB97M-V": -82.5, "PW6B95-D3(BJ)": -77.9, "PBE0-D3(BJ)": -83.5, "r²SCAN-D4": -86.5}, {"member": "a non-bridging oxygen, which is an Si–O radical (silica, as Si(O)(OSiH3)3): CH3CH2OH + Si(O)(OSiH3)3 → CH3CHOH + Si(OH)(OSiH3)3", "ωB97M-V": -115.4, "PW6B95-D3(BJ)": -114.1, "PBE0-D3(BJ)": -117.5, "r²SCAN-D4": -118.9}], "agreement": {"margin": 4.0, "all methods": {"on_each_member's_sign": {"agree": 2, "disagree": 0}, "on_each_pair's_order": {"agree": 1, "disagree": 0}}, "PW6B95-D3(BJ) against ωB97M-V": {"on_each_member's_sign": {"agree": 2, "disagree": 0}, "on_each_pair's_order": {"agree": 1, "disagree": 0}, "mean_difference": 2.95, "mean_absolute_difference_as_percent_of_the_mean_size": 3.0, "mean_absolute_difference_in_changes_between_members_as_percent_of_their_mean_size": 10.0}, "PBE0-D3(BJ) against ωB97M-V": {"on_each_member's_sign": {"agree": 2, "disagree": 0}, "on_each_pair's_order": {"agree": 1, "disagree": 0}, "mean_difference": -1.55, "mean_absolute_difference_as_percent_of_the_mean_size": 1.6, "mean_absolute_difference_in_changes_between_members_as_percent_of_their_mean_size": 3.3}, "r²SCAN-D4 against ωB97M-V": {"on_each_member's_sign": {"agree": 2, "disagree": 0}, "on_each_pair's_order": {"agree": 1, "disagree": 0}, "mean_difference": -3.75, "mean_absolute_difference_as_percent_of_the_mean_size": 3.8, "mean_absolute_difference_in_changes_between_members_as_percent_of_their_mean_size": 1.5}}}]}